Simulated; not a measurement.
{"material": "P4/nmm BaHfN₂(001) on Pnnm RuP₂(101)", "family": "junctions of semiconductors and insulators", "design": {"substrate": "RuP2", "film": "BaHfN2", "fit": 1}, "method": "One abrupt interface between two stoichiometric slabs in vacuum, at 0 K, with the film strained to the substrate. Indices are on the axes of each space group's standard setting. Each crystal was relaxed beforehand in r²SCAN+rVV10 in VASP. The learned potential PET-MAD ranked its faces and endings, and with D3 chose the arrangement, and but for magnetic metals and some other magnets set the film's thinning and inner displacements and each slab's far face, which DFT holds as they are. r²SCAN+rVV10 in our DFT code (PAW, 480 eV, dipole correction) relaxed up to 6 Å on each side of the interface, and the same atoms of each slab alone, for up to three pairs of endings. The values are those of the pair with the highest work of separation less the cost of its two cuts, which is the potential's less what the bare slabs gain in DFT. Band edges are those of the unstrained bulk crystals in HSE06, plus any spin–orbit shift from r²SCAN in VASP, lined up by the atoms' potentials in each slab's middle, and followed to the interface along any field there.", "check_against_measurements": {"summary": "The valence offsets were compared with published measurements on 103 pairs, whatever face was measured, and the conduction offsets on 40, many of them derived from measured gaps. They were 0.91 and 0.93 eV off (root mean square). Half of the valence offsets were within 0.38 eV, but 19 missed by over 1 eV, and the worst by 3.9 eV. Sorted afterwards, those with a face that is said to be made neutral by a partly filled plane, or with a warning of a field, did no better than predicting no change, and those with a gap of over 6 eV were about 1.2 eV off. The work and the dipole are unchecked. About a fifth of the library was added after this comparison: most of its magnets, ordered alloys and semimetals, every crystal of over 24 atoms, and those with Pr, Nd or a noble gas.", "properties": {"valence offset": {"bar": "missed, with a mean error in a change of 0.92 eV, against a bar of 0.35 and 1.76 for predicting no change", "least_change_taken_as_resolved": "0.95 eV"}, "conduction offset": {"bar": "missed, with a mean error in a change of 0.70 eV, against a bar of 0.35 and 1.42 for predicting no change", "least_change_taken_as_resolved": "0.95 eV"}}}, "warnings": ["Nothing tests how far the two crystals would react in time, or whether this interface could be grown. Other faces, endings or oxygen contents can give very different values."], "caution": "Some of these results are doubtful; see the notes after them.", "substrate": {"formula": "RuP2", "space_group": "Pnnm", "lattice_lengths_A": [5.105, 5.891, 2.889], "face": "(101)", "cells_in_the_ending": 1, "outer_planes_before_relaxing": "P₂, Ru₂ at 0.4 Å, P₂ at 0.8 Å, P₂ at 2.5 Å", "on_the_relaxed_bare_face": "each element's outermost atom lies at a depth of 0.0 Å for P and 0.4 Å for Ru", "hse06_gap_eV": 1.05, "r2scan_rvv10_gap_without_spin_orbit_coupling_eV": 0.61, "spin_orbit_coupling_included": true, "bare_ionisation_energy_eV": 5.53, "bare_electron_affinity_eV": 4.48}, "film": {"formula": "BaHfN2", "space_group": "P4/nmm", "lattice_lengths_A": [4.123, 4.123, 8.356], "face": "(001)", "cells_in_the_ending": 1, "outer_planes_before_relaxing": "BaN, Hf at 2.2 Å, N₂ at 2.9 Å", "on_the_relaxed_bare_face": "each element's outermost atom lies at a depth of 0.0 Å for Ba, 0.3 Å for N and 2.2 Å for Hf", "note": "The lattice lengths are the unstrained crystal's, and the bare levels the strained film's.", "hse06_gap_eV": 2.14, "r2scan_rvv10_gap_without_spin_orbit_coupling_eV": 1.6, "spin_orbit_coupling_included": true, "bare_ionisation_energy_eV": 2.64, "bare_electron_affinity_eV": 0.5}, "fit": "2 cells of BaHfN₂(001) on 1 of RuP₂(101), with [1-10] along [10-1], in 34.6 Å² and 102 atoms; the film is strained by +1.0% and +0.6% in the plane and −0.7% along its normal", "values": {"valence_offset_eV": 0.17, "conduction_offset_eV": 1.26, "work_of_separation_J_per_m2": 0.84, "shortest_distance_across_A": 3.29, "interface_dipole_eV": -2.72, "alignment": "staggered (type II), with the lower conduction edge in RuP₂ and the higher valence edge in BaHfN₂"}, "standard_errors": {}, "definitions": {"valence_offset_eV": "The film's valence edge less the substrate's.", "conduction_offset_eV": "The film's conduction edge less the substrate's.", "work_of_separation_J_per_m2": "The energy to part the interface into two relaxed slabs, with the film still strained.", "shortest_distance_across_A": "The shortest distance between an atom of the substrate and one of the film.", "interface_dipole_eV": "How far joining raises the film's levels against the substrate's, from where a common vacuum level puts them."}, "search": ["the learned potential PET-MAD, with D3's dispersion, relaxed 32 placings, and has a work of separation of 1.07 J/m² for this one", "RuP₂ ends, before relaxing and in one cell of its face, in P₂, Ru₂ at 0.4 Å, P₂ at 0.8 Å, P₂ at 2.5 Å", "BaHfN₂ ends, before relaxing and in one cell of its face, in BaN, Hf at 2.2 Å, N₂ at 2.9 Å"], "other_endings": [], "bonding": "shortest distance across 3.29 Å (N–P, the film's atom first); contacts within 1.17 times their covalent radii and 0.7 Å of both atoms' shortest: Ba–P 8.7 per nm² at 3.29–3.71 Å, Ba–Ru 8.7 per nm² at 3.57–4.10 Å", "structure": {"cell_A": [[5.865, 0.0, 0.0], [0.0, 5.891, 0.0], [0.0, 0.0, 60.48]], "symbols": "P P Ru Ru P P P P Ru Ru P P P P Ru Ru P P P P Ru Ru P P P P Ru Ru P P P P Ru Ru P P P P Ru Ru P P P P Ru Ru P P P P Ru Ru P P Ba N Hf N N Hf N Ba Ba N Hf N N Hf N Ba Ba N Hf N N Hf N Ba Ba N Hf N N Hf N Ba Ba N Hf N N Hf N Ba Ba N Hf N N Hf N Ba", "substrate_atoms": 54, "positions_from_the_learned_potential_A": [[4.82, 3.72, 7.09], [1.89, 5.12, 7.08], [5.6, 5.83, 7.49], [2.66, 3.01, 7.49], [0.47, 2.19, 7.6], [3.4, 0.76, 7.6], [3.39, 3.68, 9.49], [0.46, 5.16, 9.49], [4.11, 0.01, 9.92], [1.17, 2.94, 9.92], [4.84, 2.2, 10.29], [1.91, 0.75, 10.29], [1.95, 3.69, 11.99], [4.88, 5.15, 11.99], [2.67, 0.0, 12.4], [5.6, 2.95, 12.4], [3.39, 2.2, 12.81], [0.46, 0.74, 12.81], [0.53, 3.69, 14.5], [3.46, 5.15, 14.5], [1.25, 0.0, 14.91], [4.18, 2.95, 14.91], [1.97, 2.2, 15.32], [4.9, 0.74, 15.32], [4.97, 3.69, 17.02], [2.04, 5.15, 17.02], [5.69, 0.0, 17.43], [2.76, 2.95, 17.43], [0.55, 2.2, 17.83], [3.48, 0.74, 17.83], [3.55, 3.69, 19.53], [0.62, 5.15, 19.53], [4.27, 0.0, 19.94], [1.34, 2.95, 19.94], [4.99, 2.2, 20.35], [2.06, 0.74, 20.35], [2.13, 3.69, 22.05], [5.06, 5.15, 22.05], [2.85, 0.0, 22.45], [5.78, 2.95, 22.45], [3.57, 2.2, 22.86], [0.63, 0.74, 22.86], [0.68, 3.7, 24.55], [3.61, 5.15, 24.56], [1.42, 5.89, 24.94], [4.34, 2.95, 24.94], [2.13, 2.2, 25.35], [5.06, 0.74, 25.35], [5.03, 3.73, 27.23], [2.09, 5.15, 27.33], [5.76, 0.07, 27.37], [2.84, 2.89, 27.36], [0.67, 2.21, 27.69], [3.63, 0.79, 27.82], [4.02, 0.9, 53.4], [1.08, 0.89, 53.08], [1.08, 0.9, 51.12], [2.55, 2.37, 50.41], [2.54, 5.31, 50.41], [4.01, 0.9, 49.72], [4.01, 0.9, 47.74], [1.08, 0.9, 47.54], [4.01, 0.9, 45.01], [1.08, 0.9, 44.8], [1.08, 0.9, 42.83], [2.54, 2.37, 42.12], [2.54, 5.32, 42.12], [4.01, 0.9, 41.42], [4.01, 0.9, 39.44], [1.08, 0.9, 39.23], [4.01, 0.9, 36.71], [1.08, 0.9, 36.5], [1.08, 0.9, 34.52], [2.54, 2.36, 33.85], [2.55, 5.32, 33.88], [4.01, 0.89, 33.12], [3.95, 0.79, 31.19], [1.24, 0.94, 30.68], [1.08, 3.84, 53.4], [4.01, 3.83, 53.08], [4.01, 3.84, 51.12], [5.48, 5.31, 50.41], [5.48, 2.37, 50.41], [1.08, 3.84, 49.72], [1.08, 3.84, 47.74], [4.01, 3.84, 47.54], [1.08, 3.84, 45.01], [4.01, 3.84, 44.8], [4.01, 3.84, 42.83], [5.48, 5.32, 42.12], [5.48, 2.37, 42.12], [1.08, 3.84, 41.42], [1.08, 3.84, 39.44], [4.01, 3.84, 39.23], [1.08, 3.84, 36.71], [4.01, 3.84, 36.5], [4.01, 3.84, 34.52], [5.48, 5.31, 33.88], [5.48, 2.37, 33.86], [1.08, 3.85, 33.12], [1.01, 3.87, 31.2], [4.19, 4.0, 30.52]], "relaxed_positions_A": [[4.82, 3.72, 7.09], [1.89, 5.12, 7.08], [5.6, 5.83, 7.49], [2.66, 3.01, 7.49], [0.47, 2.19, 7.6], [3.4, 0.76, 7.6], [3.39, 3.68, 9.49], [0.46, 5.16, 9.49], [4.11, 0.01, 9.92], [1.17, 2.94, 9.92], [4.84, 2.2, 10.29], [1.91, 0.75, 10.29], [1.95, 3.69, 11.99], [4.88, 5.15, 11.99], [2.67, 0.0, 12.4], [5.6, 2.95, 12.4], [3.39, 2.2, 12.81], [0.46, 0.74, 12.81], [0.53, 3.69, 14.5], [3.46, 5.15, 14.5], [1.25, 0.0, 14.91], [4.18, 2.95, 14.91], [1.97, 2.2, 15.32], [4.9, 0.74, 15.32], [4.97, 3.69, 17.02], [2.04, 5.15, 17.02], [5.69, 0.0, 17.43], [2.76, 2.95, 17.43], [0.55, 2.2, 17.83], [3.48, 0.74, 17.83], [3.55, 3.69, 19.53], [0.62, 5.15, 19.53], [4.27, 0.0, 19.94], [1.34, 2.95, 19.94], [4.99, 2.2, 20.35], [2.06, 0.74, 20.35], [2.13, 3.69, 22.05], [5.06, 5.15, 22.05], [2.85, 0.0, 22.45], [5.78, 2.95, 22.45], [3.57, 2.2, 22.86], [0.63, 0.74, 22.86], [0.7, 3.7, 24.55], [3.63, 5.15, 24.56], [1.43, 5.89, 24.96], [4.36, 2.96, 24.96], [2.14, 2.2, 25.35], [5.07, 0.76, 25.36], [4.97, 3.75, 27.19], [2.04, 5.15, 27.24], [5.69, 0.09, 27.42], [2.76, 2.9, 27.41], [0.61, 2.24, 27.77], [3.56, 0.79, 27.85], [4.01, 0.86, 53.33], [1.07, 0.85, 53.02], [1.07, 0.86, 51.06], [2.54, 2.33, 50.35], [2.54, 5.27, 50.35], [4.01, 0.86, 49.66], [4.0, 0.86, 47.68], [1.07, 0.86, 47.47], [4.01, 0.86, 44.95], [1.07, 0.86, 44.74], [1.07, 0.86, 42.76], [2.54, 2.33, 42.06], [2.54, 5.28, 42.06], [4.0, 0.86, 41.36], [4.0, 0.86, 39.38], [1.07, 0.86, 39.17], [4.01, 0.86, 36.65], [1.07, 0.86, 36.44], [1.07, 0.86, 34.46], [2.54, 2.33, 33.79], [2.54, 5.28, 33.8], [4.01, 0.85, 33.07], [3.96, 0.8, 31.12], [1.19, 0.87, 30.71], [1.08, 3.81, 53.33], [4.01, 3.8, 53.02], [4.01, 3.8, 51.06], [5.47, 5.27, 50.35], [5.47, 2.33, 50.35], [1.07, 3.8, 49.66], [1.07, 3.8, 47.68], [4.01, 3.81, 47.47], [1.07, 3.81, 44.95], [4.01, 3.8, 44.74], [4.0, 3.81, 42.76], [5.47, 5.28, 42.06], [5.47, 2.33, 42.06], [1.07, 3.81, 41.36], [1.07, 3.8, 39.38], [4.01, 3.81, 39.17], [1.07, 3.81, 36.65], [4.01, 3.8, 36.44], [4.01, 3.8, 34.46], [5.47, 5.28, 33.8], [5.47, 2.33, 33.79], [1.07, 3.81, 33.08], [1.02, 3.81, 31.13], [4.13, 3.86, 30.56]], "largest_force_eV_per_A": 0.054}, "notes_on_the_results": {"warnings": ["Alone, the slab of RuP₂ carries a field, by which its bare levels were moved 0.13 eV.", "Alone, the slab of RuP₂ has states deep in its gap, as a face that isn't fully reconstructed does. Its bare levels, the dipole and the work may therefore be far from a real surface's, and so may the line-up where the crystals hardly bond.", "The joined cell has next to no gap in r²SCAN, so the offsets depend on how the states there are filled."]}, "run_times": ["structure search with the learned potential PET-MAD and D3 (102 atoms): 171 s on 16 vCPUs (AMD EPYC).", "r²SCAN+rVV10 potentials and edges of a bulk crystal in our DFT code, 2 runs (6 to 8 atoms): 6 s each on 16 vCPUs (AMD EPYC).", "HSE06 band edges of a bulk crystal in our DFT code, 2 runs (6 to 8 atoms): 5 to 8 s each on 16 vCPUs (AMD EPYC, Intel Xeon).", "r²SCAN+rVV10 relaxation of a slab in our DFT code, 3 runs (48 to 102 atoms): 97 to 561 s each on 16 vCPUs (AMD EPYC).", "r²SCAN+rVV10 single point of a slab in our DFT code, 3 runs (48 to 102 atoms): 34 to 196 s each on 16 vCPUs (AMD EPYC, Intel Xeon)."]}